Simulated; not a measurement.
{"series": "Adsorption of the dimethylaminosilanes on bare wurtzite ZnO(10-10)", "what_changes": "the number of amino groups", "about": "These values are gathered from the members' own records, and the series may have further members that aren't given here. A pair of members is compared in the methods that have both. The methods disagree on it if two put it in opposite orders, each by more than any stated margin, and it's otherwise too close to tell if one is within that margin. Signs are counted likewise. A percentage is null where the mean size is within the margin. Agreement between methods doesn't show that they're right.", "quantities": [{"quantity": "adsorption energy, in eV", "methods_and_checks": ["Plane-wave PAW DFT, with one adsorbate in a periodic slab's cell. A learned potential proposed the poses, r²SCAN+rVV10 relaxed the best, and the other functionals took its lowest structure, which they relaxed again on metals and left as it was elsewhere, so another form may be lower in them. Each value is for the lowest structure found in which the adsorbate stays whole, counted from the clean slab and the free adsorbate, and is negative for binding. A member that reacted in every start, or in effect in its lowest structure, is missing. Reactions weren't searched for and no barrier was calculated, so a member with no remark on a lower product may be only metastable too. Members can also differ in their cell, as each one's coverage shows, and unlike surfaces in their slab's thickness and in how fully they're ended."], "members": [{"member": "SiH4", "note": "0.7 per nm²; H partly bonded to the surface's Zn at 1.88 Å; the search also met a lower product of a reaction, at -1.67 eV in r²SCAN+rVV10; its class is unchecked against measurements", "r²SCAN+rVV10": -0.53, "rev-vdW-DF2": -0.44, "RPBE-D3": -0.53, "HSE06-D3": -0.56, "ωB97M-V": -0.5}, {"member": "SiH3(NMe2)", "note": "0.7 per nm²; N bonded to the surface's Zn at 2.08 Å; the search also met a lower product of a reaction, at -2.73 eV in r²SCAN+rVV10; its class is unchecked against measurements", "r²SCAN+rVV10": -1.51, "rev-vdW-DF2": -1.31, "RPBE-D3": -1.45, "HSE06-D3": -1.48, "ωB97M-V": -1.51}, {"member": "SiH(NMe2)3", "note": "0.7 per nm²; Si bonded to the surface's O at 1.70 Å, with 1 Si–N bond much stretched; the search also met a lower product of a reaction, at -2.87 eV in r²SCAN+rVV10; its class is unchecked against measurements; its own record has a doubt", "r²SCAN+rVV10": -2.46, "rev-vdW-DF2": -2.03, "RPBE-D3": -2.49, "HSE06-D3": -2.42, "ωB97M-V": -2.53}], "agreement": {"margin": 0.05, "all methods": {"on_each_member's_sign": {"agree": 3, "disagree": 0}, "on_each_pair's_order": {"agree": 3, "disagree": 0}}, "rev-vdW-DF2 against r²SCAN+rVV10": {"on_each_member's_sign": {"agree": 3, "disagree": 0}, "on_each_pair's_order": {"agree": 3, "disagree": 0}, "mean_difference": 0.24, "mean_absolute_difference_as_percent_of_the_mean_size": 16.0, "mean_absolute_difference_in_changes_between_members_as_percent_of_their_mean_size": 17.6}, "RPBE-D3 against r²SCAN+rVV10": {"on_each_member's_sign": {"agree": 3, "disagree": 0}, "on_each_pair's_order": {"agree": 3, "disagree": 0}, "mean_difference": 0.01, "mean_absolute_difference_as_percent_of_the_mean_size": 2.0, "mean_absolute_difference_in_changes_between_members_as_percent_of_their_mean_size": 4.7}, "HSE06-D3 against r²SCAN+rVV10": {"on_each_member's_sign": {"agree": 3, "disagree": 0}, "on_each_pair's_order": {"agree": 3, "disagree": 0}, "mean_difference": 0.0133, "mean_absolute_difference_as_percent_of_the_mean_size": 2.2, "mean_absolute_difference_in_changes_between_members_as_percent_of_their_mean_size": 3.6}, "ωB97M-V against r²SCAN+rVV10": {"on_each_member's_sign": {"agree": 3, "disagree": 0}, "on_each_pair's_order": {"agree": 3, "disagree": 0}, "mean_difference": -0.0133, "mean_absolute_difference_as_percent_of_the_mean_size": 2.2, "mean_absolute_difference_in_changes_between_members_as_percent_of_their_mean_size": 5.2}}}]}